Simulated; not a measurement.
{"title": "Diffusion of F through TiSi₂, as an interstitial", "series": ["F in silicides, between the sites", "Light impurities in TiSi₂, between the sites"], "method": "Plane-wave PAW DFT in VASP 6.6.1, in a neutral periodic cell of the ideal crystal, of fixed size, with no spin–orbit coupling. The supercells have no spin, though PBEsol tested the guest's main structures for a moment. The learned potentials PET-OMat-S 1.0 and PET-MAD-S 1.6 proposed structures and shaped the optimiser's steps, and give none of the values. r²SCAN relaxed them with quicker settings: a coarse 2×2×2 k-mesh, a smearing of 0.2 eV, a cutoff of 400 eV, and softer PAW datasets, some with fewer semicore shells. Those also gave the guest's force constants, by central differences with the host held still. Its final energies are single points at 500 eV, with the recommended or harder datasets, on a 5×5×5 mesh in the coarse mesh's density (Harris's energy), extrapolated from a smearing of 0.1 eV to none. For those each structure was given any symmetry that it had within 0.1 Å, and stretched to those datasets' lattice, which was relaxed at 800 eV. r²SCAN+rVV10, PBEsol and RPBE gave single points at those structures on the coarse mesh, stretched to each one's own lattice (for r²SCAN+rVV10 only to first order, by the pressure), and take r²SCAN's correction for the mesh and its force constants. Each relaxed its own gases and elements.", "search": "Between them the potentials found 13 forms and tried 104 paths. r²SCAN's runs on those that could matter numbered 26 for single points, 6 for relaxations and 5 for searches for saddles. Each new saddle that converged was followed down to its ends. Twenty random cases were searched again, harder and from another seed but with the same potentials. They gave no path that was over 0.02 eV (1%) lower. The guest may push out a host atom that stays near, but the crystal has no other defect. In a real film, grain boundaries are often much faster than the lattice.", "definitions": "A migration barrier is the highest saddle of the lowest path found on which the guest can travel without end in those directions, over its lowest form. Directions are on the conventional cell's three axes. The diffusivity is a lone interstitial's, from harmonic transition-state theory for each hop found, summed over the crystal's network of them. It counts only the guest's own vibrations, and leaves out the host's, tunnelling, recrossing, expansion, melting and changes of phase. The theory fails where a barrier is under a few kT, and an error of 0.1 eV is 0.75 decades at 400 °C. The activation energy and D₀ are those of the tangent to ln D against 1/kT. The permeability is the interstitials' steady flux times a film's thickness, with 1 bar of each named gas on one side and no guest on the other. It assumes a dilute solution, surfaces in equilibrium with the gases, and that no compound of the guest forms, so under a reactive gas it's only a coefficient, to be scaled down to the guest's real activity. A relaxation volume is the defect's swelling of the crystal at a fixed shape: the rise in the cell's pressure times its volume, over the bulk modulus for an even scaling of the perfect crystal. A free crystal's can differ much where the crystal is anisotropic or its atoms shift under pressure, and a small one even in sign. The strain energy is roughly what the even swelling would release, and hasn't been taken off.", "known_errors": "We found no sound measurement for this sort of guest and host, so these values are unchecked. In tests, a still finer mesh moved barriers by up to 0.04 eV (3%) in eight cases, harder datasets at 600 eV by up to 0.01 eV (1%) in six, and a self-consistent density by as much in five. The fine mesh's own correction can be 0.2 eV (about 10%), so the path that the coarse one chose may not be quite the lowest. The cell's size wasn't tested. Relaxation volumes come from the coarse mesh, and were up to 12% off for five interstitials, and probably about 20% for copper's vacancy, though one doubtful test gave 50%. A hop that seemed to lie well under the highest had only one single point, which can miss its top.", "host": {"name": "TiSi₂", "structure": "the C54 phase", "space_group": "Fddd (70)", "r²SCAN lattice constants, Å": [4.783, 8.236, 8.526], "r²SCAN bulk modulus, under a uniform stretch with no relaxation, GPa": 151, "supercell": "96 sites, about 12 Å or more from their images", "formation energy, eV per atom": {"r²SCAN": -0.52, "r²SCAN+rVV10": -0.55, "PBEsol": -0.67, "RPBE": -0.52}, "r²SCAN mean Bader charges, e": {"Ti": 1.23, "Si": -0.62}}, "traps": "In r²SCAN, the Si vacancy binds this guest by 3.02 eV. In r²SCAN, the Ti vacancy binds this guest by 1.81 eV. With vacancies in equilibrium, r²SCAN has at most about 10^-4 of the guests as interstitials at 400 °C. So a measured diffusivity would be that much lower, unless the guest moves faster with vacancies, which wasn't calculated. Such traps lower the effective diffusivity, but not the steady permeation by interstitials.", "values": {"migration barrier within the (0 1 0) plane, eV": {"static": {"r²SCAN": 0.33, "r²SCAN+rVV10": 0.33, "PBEsol": 0.29, "RPBE": 0.27}, "with zero-point energies": {"r²SCAN": 0.33, "r²SCAN+rVV10": 0.33, "PBEsol": 0.29, "RPBE": 0.27}}, "migration barrier in all three dimensions, eV": {"static": {"r²SCAN": 0.57, "r²SCAN+rVV10": 0.58, "PBEsol": 0.53, "RPBE": 0.48}, "with zero-point energies": {"r²SCAN": 0.57, "r²SCAN+rVV10": 0.58, "PBEsol": 0.53, "RPBE": 0.48}}, "agreement": "r²SCAN, r²SCAN+rVV10, PBEsol and RPBE put the lowest static barrier from 0.27 to 0.33 eV, a spread of 18% of r²SCAN's value.", "directions": "At its barrier, travel within the (0 1 0) plane is by separate channels or layers that run different ways, and one guest keeps to one of them. They meet 0.48 eV over the lowest form, in r²SCAN with the quicker settings.", "diffusivity in the fastest direction": {"direction, in r²SCAN at 400 °C": "along [1 0 0]", "log₁₀ D, with D in m²/s": {"100 °C": {"r²SCAN": -11.4, "r²SCAN+rVV10": -11.4, "PBEsol": -10.7, "RPBE": -10.5}, "400 °C": {"r²SCAN": -9.5, "r²SCAN+rVV10": -9.5, "PBEsol": -9.0, "RPBE": -9.0}, "800 °C": {"r²SCAN": -8.6, "r²SCAN+rVV10": -8.6, "PBEsol": -8.1, "RPBE": -8.1}}, "activation energy at 400 °C, eV": {"r²SCAN": 0.32, "r²SCAN+rVV10": 0.32, "PBEsol": 0.32, "RPBE": 0.25}, "log₁₀ D₀ at 400 °C, with D₀ in m²/s": {"r²SCAN": -7.1, "r²SCAN+rVV10": -7.1, "PBEsol": -6.6, "RPBE": -7.1}}, "diffusivity in the slowest direction": {"direction, in r²SCAN at 400 °C": "along [0 1 0]", "log₁₀ D, with D in m²/s": {"100 °C": {"r²SCAN": -14.5, "r²SCAN+rVV10": -14.6, "PBEsol": -13.8, "RPBE": -13.2}, "400 °C": {"r²SCAN": -11.1, "r²SCAN+rVV10": -11.2, "PBEsol": -10.7, "RPBE": -10.3}, "800 °C": {"r²SCAN": -9.5, "r²SCAN+rVV10": -9.6, "PBEsol": -9.2, "RPBE": -9.1}}, "activation energy at 400 °C, eV": {"r²SCAN": 0.56, "r²SCAN+rVV10": 0.57, "PBEsol": 0.51, "RPBE": 0.47}, "log₁₀ D₀ at 400 °C, with D₀ in m²/s": {"r²SCAN": -6.9, "r²SCAN+rVV10": -6.9, "PBEsol": -6.8, "RPBE": -6.9}}, "log₁₀ of the permeability in the fastest direction, in atoms m⁻¹ s⁻¹": {"under F₂": {"100 °C": {"r²SCAN": 15.4, "r²SCAN+rVV10": 16.0, "PBEsol": 12.3, "RPBE": 9.1}, "400 °C": {"r²SCAN": 16.5, "r²SCAN+rVV10": 16.9, "PBEsol": 14.8, "RPBE": 13.0}, "800 °C": {"r²SCAN": 17.1, "r²SCAN+rVV10": 17.3, "PBEsol": 16.2, "RPBE": 15.0}}, "under HF and H₂": {"100 °C": {"r²SCAN": -22.0, "r²SCAN+rVV10": -21.3, "PBEsol": -24.8, "RPBE": -26.6}, "400 °C": {"r²SCAN": -4.4, "r²SCAN+rVV10": -4.0, "PBEsol": -5.9, "RPBE": -7.0}, "800 °C": {"r²SCAN": 3.9, "r²SCAN+rVV10": 4.1, "PBEsol": 3.1, "RPBE": 2.4}}}}, "the lowest form, in r²SCAN": {"note": "This is the lowest form only without vibrations. With zero-point energies one whose nearest atoms are 2 Si and 1 Ti lies 0.02 eV under it, and the values with vibrations count that one.", "form": "The guest lies 1.0 Å from the nearest site, which is one of Si. Site with no atom of its own within 0.7 Å: Si (1.0 Å from the guest). An atom of Si (1.7 Å from the guest) lies off the sites, or shares one.", "guest's nearest atoms' distances, Å": {"Si": [1.73], "Ti": [1.97, 2.15]}, "guest's Bader charge, e": -0.94, "guest's Bader volume, Å³": 8.8, "quanta of the guest's vibrations, meV": [31, 37, 70], "relaxation volume, Å³": 13.8, "strain energy of the fixed cell, eV": 0.07, "atoms around the guest (x y z from it, Å)": "Si -1.53 -0.81 0.05; Ti 1.61 1.07 0.38; Ti 0.36 -1.12 -1.79; Si 1.62 -2.06 0.36; Si 0.37 1.87 -1.85; Si -0.92 2.48 0.38; Si 0.42 0.27 2.64; Si -2.18 0.36 -1.90; Si 2.74 0.24 -1.78; Ti -0.86 -3.23 0.35; Si 0.30 -2.35 2.46; Ti -2.09 -1.12 2.48; Ti -3.28 0.97 0.35"}, "the highest saddle for travel within the (0 1 0) plane, in r²SCAN": {"on a hop in which": "the guest moves 1.56 Å", "form": "The guest lies 1.55 Å from the nearest site, which is one of Si. Site with no atom of its own within 0.7 Å: Si (1.6 Å from the guest). An atom of Si (2.1 Å from the guest) lies off the sites, or shares one.", "guest's nearest atoms' distances, Å": {"Ti": [1.96, 2.06], "Si": [2.05, 2.11]}, "guest's Bader charge, e": -0.91, "guest's Bader volume, Å³": 8.8, "quanta of the guest's vibrations across the path, meV": [44, 61], "relaxation volume, Å³": 14.4, "strain energy of the fixed cell, eV": 0.07, "atoms around the guest (x y z from it, Å)": "Ti 0.96 -1.68 -0.30; Si 0.89 1.81 -0.36; Ti -0.31 0.64 1.93; Si -2.10 0.28 -0.01; Si -0.28 -0.77 -2.53; Si 2.09 -0.76 1.88; Si -0.33 -2.26 1.88; Si -0.38 1.85 -2.41; Ti -1.54 2.77 -0.28; Si -1.54 -2.83 -0.27; Si 3.22 -0.12 -0.28; Ti 2.06 0.62 -2.43; Si 2.07 1.87 1.85; Si -2.75 -0.88 1.94"}, "the highest saddle for travel in all three dimensions, in r²SCAN": {"on a hop in which": "the guest moves 1.74 Å and an atom of Si moves 1.21 Å", "form": "The guest lies 1.23 Å from the nearest site, which is one of Si.", "guest's nearest atoms' distances, Å": {"Si": [1.73], "Ti": [1.98]}, "guest's Bader charge, e": -0.96, "guest's Bader volume, Å³": 9.0, "quanta of the guest's vibrations across the path, meV": [47, 58], "relaxation volume, Å³": 14.8, "strain energy of the fixed cell, eV": 0.08, "atoms around the guest (x y z from it, Å)": "Si -0.36 0.78 -1.50; Ti -1.62 -0.30 1.09; Si 1.39 1.39 1.34; Si 1.11 -1.90 1.03; Ti -0.25 -2.31 -1.11; Si 2.18 -1.03 -1.17; Ti 2.15 1.79 -1.13; Si -1.48 2.49 1.04; Si -2.68 -0.99 -1.15; Si -0.22 -1.00 3.10; Si -0.28 3.14 -1.08; Ti -2.67 1.78 -1.15; Ti 0.94 -0.30 -3.30; Ti 3.33 -0.30 1.01"}, "path": {"about": "These hops can be repeated without end, with any steps between forms that differ by under 0.35 Å, which are taken to have no barrier and aren't listed. Energies here are r²SCAN's with the quicker settings, which can be 0.1 eV or more off, over form A, which is the lowest. A form with no energy wasn't fully relaxed in DFT, and its shape may be a learned potential's.", "forms": {"A": {"energy, eV": 0.0, "form": "The guest lies 1.0 Å from the nearest site, which is one of Si. Site with no atom of its own within 0.7 Å: Si (1.0 Å from the guest). An atom of Si (1.7 Å from the guest) lies off the sites, or shares one.", "guest's nearest atoms' distances, Å": {"Si": [1.73], "Ti": [1.97, 2.15]}}, "B": {"energy, eV": 0.0, "form": "The guest lies 1.14 Å from the nearest site, which is one of Si. Site with no atom of its own within 0.7 Å: Si (1.4 Å from the guest). An atom of Si (2.1 Å from the guest) lies off the sites, or shares one.", "guest's nearest atoms' distances, Å": {"Si": [1.77, 2.15], "Ti": [2.26]}}, "C": {"energy, eV": 0.15, "form": "The guest lies 1.06 Å from the nearest site, which is one of Si.", "guest's nearest atoms' distances, Å": {"Si": [1.73], "Ti": [2.0, 2.06]}}}, "hops": [{"from": "A", "to": "B", "in which": "the guest moves 1.35 Å", "top, eV": 0.19}, {"from": "B", "to": "A", "in which": "the guest moves 1.35 Å", "top, eV": 0.19}, {"from": "A", "to": "C", "in which": "the guest moves 1.56 Å", "top, eV": 0.34}, {"from": "C", "to": "C", "in which": "the guest moves 0.86 Å", "top, eV": 0.21}, {"from": "C", "to": "A", "in which": "the guest moves 1.56 Å", "top, eV": 0.34}]}, "run_times": ["a perfect crystal, relaxed in r²SCAN in VASP, 4 runs (2 to 6 atoms): 74 to 2,178 s each on 32 vCPUs (AMD EPYC, Intel Xeon).", "a perfect crystal, relaxed in PBEsol in VASP, 3 runs (2 to 6 atoms): 35 to 829 s each on 32 vCPUs (AMD EPYC).", "a perfect crystal, relaxed in RPBE in VASP, 3 runs (2 to 6 atoms): 33 to 1,400 s each on 32 vCPUs (AMD EPYC, Intel Xeon).", "a perfect crystal, relaxed in r²SCAN+rVV10 in VASP, 3 runs (2 to 6 atoms): 77 to 1,338 s each on 32 vCPUs (AMD EPYC).", "a reference gas, relaxed in r²SCAN in VASP, with its vibrations, 3 runs (2 atoms): 197 to 355 s each on 16 vCPUs (AMD EPYC, Intel Xeon).", "a reference gas, relaxed in PBEsol in VASP, with its vibrations, 3 runs (2 atoms): 142 to 195 s each on 16 vCPUs (AMD EPYC, Intel Xeon).", "a reference gas, relaxed in RPBE in VASP, with its vibrations, 3 runs (2 atoms): 90 to 153 s each on 16 vCPUs (AMD EPYC).", "a reference gas, relaxed in r²SCAN+rVV10 in VASP, with its vibrations, 3 runs (2 atoms): 550 to 829 s each on 16 vCPUs (AMD EPYC).", "single points in r²SCAN and r²SCAN+rVV10 in VASP, with Bader charges by critic2, and r²SCAN's levels on the fine mesh, 8 runs (96 to 97 atoms): 1,942 to 9,266 s each on 32 vCPUs (AMD EPYC, Intel Xeon).", "a PBEsol single point in VASP, on the coarse mesh, 8 runs (96 to 97 atoms): 398 to 600 s each on 16 vCPUs (AMD EPYC, Intel Xeon).", "a RPBE single point in VASP, on the coarse mesh, 8 runs (96 to 97 atoms): 398 to 893 s each on 16 vCPUs (AMD EPYC, Intel Xeon).", "a search for forms and paths with the learned potential PET-OMat-S 1.0, which only proposes structures (97 atoms): 522 s on 8 vCPUs (AMD EPYC).", "a search for forms and paths with the learned potential PET-MAD-S 1.6, which only proposes structures (97 atoms): 717 s on 8 vCPUs (AMD EPYC).", "the choice of the next runs, with any further paths from the learned potential PET-OMat-S 1.0, 5 runs: 3 to 145 s each on 4 vCPUs (AMD EPYC, Intel Xeon).", "a r²SCAN single point in VASP, to screen a proposed structure, 26 runs (97 atoms): 295 to 678 s each on 16 vCPUs (AMD EPYC, Intel Xeon).", "a r²SCAN relaxation in VASP, with the guest's force constants, 6 runs (97 atoms): 1,305 to 4,317 s each on 32 vCPUs (AMD EPYC, Intel Xeon).", "a r²SCAN search for a saddle in VASP, with the guest's force constants and a descent to its ends, 5 runs (97 atoms): 2,957 to 4,067 s each on 32 vCPUs (AMD EPYC, Intel Xeon).", "PBEsol single points in VASP, with and without spin, 2 runs (97 atoms): 1,051 to 1,109 s each on 16 vCPUs (AMD EPYC)."]}